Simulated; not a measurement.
{"property": "how strain changes a point defect's energies", "host": "crystalline InGaZnO4 with Ga and Zn ordered", "formula": "InGaZnO4", "defect": "a vacancy of Ga paired with a vacancy of O", "symbol": "v_Ga–v_O", "method": "Plane-wave PAW DFT, in a supercell of 168 sites with one k-point away from Γ, Gaussian smearing of 0.01 eV and no symmetry, at 0 K and without vibrations, dispersion or spin–orbit coupling. Each charge starts from its own lowest site, structure and spin, which a search of many sites, rebonded shapes and random moves had found in r²SCAN and HSE06, without strain and with an older build. HSE06 relaxed the atoms to 0.005 eV/Å without strain, and to 0.01 at each strain of the series. DD-r²SCAN, r²SCAN and HSEsol each moved the atoms again, without strain. Each method has its own lattice and elastic constants, and its cutoff's middle is 510 eV in HSE06, 570 eV in DD-r²SCAN, 570 eV in r²SCAN and 570 eV in HSEsol. DD-r²SCAN is a dielectric-dependent global hybrid on r²SCAN, whose 24.7% of exact exchange is the inverse of r²SCAN's optical permittivity. Each relaxed cell was searched for lower electronic states, with an open shell's net spin held. A strained one starts from the unstrained structure and magnetic order, so another form may come lower under strain. Dipoles come from the stress less the perfect supercell's, averaged over the defect's own symmetry. Charged formation energies have Kumagai and Oba's correction, with r²SCAN's static permittivity and its slope in the strain. Their dipoles take the band edge's own slope, in place of the program's estimated offset.", "known_error": "Against measurements, and as a share of their mean size, HSE06 missed the volumes of 12 dopants in Si, Ge, GaAs and diamond by 20% on average, the pressure shifts of 16 levels in Si, Ge, GaAs and InP by 19%, and the traceless dipoles of 6 defects in Si and diamond by 26%, with every clear sign right. Most of those levels' shifts are largely the band's own. No other host was checked, and so no oxide or nitride.", "definitions": "Strain and stress are positive in tension. The conventional cell's a lies along x and its b in the plane of x and y, and tensors are listed as xx, yy, zz, yz, xz and xy. The elastic dipole is minus the formation energy's slope in the strain, with the atoms' chemical potentials fixed. The relaxation volume is that energy's slope in the pressure, where 1 Å³ is 6.24 meV/GPa. It's the crystal's change of volume at a fixed number of sites. An atom's listed neighbours are only its nearest, and may leave out bonds that are over about a tenth longer. So these volumes and the series leave out the new site that a vacancy's atom may take elsewhere, which its formation volume and enthalpy would include. A charged defect's values depend on where its electrons go, and have the Fermi level tied to the valence band's top unless they name the conduction band. Where a strain splits either edge, dipoles and slopes take its mean, while the series takes the highest valence state and the lowest conduction one. Under biaxial strain the crystal is a film on the named plane with a free face, and under uniaxial stress a bar along the named direction with free sides, both by linear elasticity. The values hold only for the printed form and its copies under the host's symmetry. Any form on an unlike site or along an unlike bond wasn't strained, though it can lie close in energy and have slopes of the other sign.", "notes": ["By the search it can also take the charge +2, at which it wasn't strained.", "All the methods share a supercell and k-point that needn't have the host's symmetry. Where an unpaired electron has nearly equal orbitals to choose from, that can pick one or turn the dipole.", "r²SCAN has no value for the charge 0, since its spin was shared out differently."], "host_crystal": {"space_group": "P2/m", "a_b_c_Å": {"HSE06": [5.751, 3.292, 8.862], "DD-r²SCAN": [5.718, 3.272, 8.774], "r²SCAN": [5.758, 3.296, 8.828], "HSEsol": [5.709, 3.269, 8.758]}, "β_in_HSE06_degrees": 103.1, "volume_per_atom_Å3": {"HSE06": 11.67, "DD-r²SCAN": 11.42, "r²SCAN": 11.65, "HSEsol": 11.37}, "bulk_modulus_GPa": {"HSE06": 171, "DD-r²SCAN": 189, "r²SCAN": 176, "HSEsol": 187}, "elastic_constants_in_HSE06_GPa": {"C11": 278, "C12": 146, "C13": 133, "C15": 8, "C22": 283, "C23": 132, "C25": -10, "C33": 206, "C35": 2, "C44": 73, "C46": -11, "C55": 71, "C66": 66}, "band_gap_eV": {"HSE06": 3.03, "DD-r²SCAN": 4.2, "r²SCAN": 1.79, "HSEsol": 3.04}, "gap_under_pressure_meV_per_GPa": {"HSE06": 23.1, "DD-r²SCAN": 23.0, "r²SCAN": 19.7, "HSEsol": 22.7}, "dipole_to_add_per_unit_charge_for_the_conduction_band_in_HSE06_eV": [6.1, 8.3, 1.0, 0.0, 0.0, 0.0]}, "states": [{"charge": 0, "net_spin_μB": 1, "structure_in_HSE06": {"point_group_within_0.04_Å": "1", "in_words": "A site of Ga, which in the perfect crystal has 5 neighbours at a mean 1.95 Å, is empty, with 4 O at 2.09 to 2.33 Å from its middle. A site of O, which in the perfect crystal has 4 neighbours at a mean 2.00 Å, is empty, with 2 Zn at 2.19 to 2.20 Å and 1 Ga at 2.37 Å from its middle. The host's other largest moves are O by 0.34 Å. The largest moments, in μB, are 0.78 on O.", "nearest_atoms_Å": ["O 0.94 0.02 2.25", "O 1.91 1.85 -0.08", "Zn -2.03 1.85 0.21", "Zn -2.00 -1.88 0.21", "O 1.98 -1.92 -0.20", "O 0.84 0.01 -2.17", "Ga -0.91 -0.01 -2.53"]}, "elastic_dipole_eV": {"HSE06": [5.9, 7.9, 2.8, 0.9, 1.6, -0.1], "DD-r²SCAN": [5.8, 7.4, 2.8, 0.9, 1.7, 0.0], "HSEsol": [5.1, 7.0, 1.5, 0.9, 1.5, 0.0]}, "relaxation_volume_Å3": {"HSE06": 4.5, "DD-r²SCAN": 4.0, "HSEsol": 3.3}, "slopes_of_the_formation_energy": {"meV_per_%_of_biaxial_strain": {"(0 0 1)": {"HSE06": -102, "DD-r²SCAN": -98, "HSEsol": -103}}, "meV_per_%_of_strain_under_uniaxial_stress": {"[1 0 0]": {"HSE06": -19, "DD-r²SCAN": -19, "HSEsol": -19}}}}, {"charge": -1, "net_spin_μB": 0, "structure_in_HSE06": {"point_group_within_0.1_Å": "m", "in_words": "A site of Ga, which in the perfect crystal has 5 neighbours at a mean 1.95 Å, is empty, with 3 O at 2.10 to 2.24 Å and 1 O at 2.40 Å from its middle. A site of O, which in the perfect crystal has 4 neighbours at a mean 2.00 Å, is empty, with 2 Zn at 2.18 to 2.20 Å and 1 Ga at 2.38 Å from its middle. The host's other largest moves are O by 0.37 Å and O by 0.34 Å.", "nearest_atoms_Å": ["O 0.93 -0.01 2.25", "Zn -2.01 1.86 0.20", "Zn -2.01 -1.88 0.21", "O 1.98 1.90 -0.21", "O 1.99 -1.93 -0.21", "Ga -0.92 -0.01 -2.54", "O 0.83 -0.02 -2.24"]}, "elastic_dipole_eV": {"HSE06": [7.4, 9.9, -0.1, 0.0, 2.0, 0.0], "DD-r²SCAN": [7.3, 9.3, -1.0, 0.0, 2.1, 0.0], "r²SCAN": [5.9, 7.8, -2.4, 0.0, 2.1, 0.0], "HSEsol": [6.8, 9.0, -1.4, 0.0, 1.9, 0.0]}, "relaxation_volume_Å3": {"HSE06": 3.8, "DD-r²SCAN": 3.1, "r²SCAN": 2.3, "HSEsol": 3.0}, "relaxation_volume_with_the_Fermi_level_at_the_conduction_band_Å3": {"HSE06": 0.1, "DD-r²SCAN": -0.5, "r²SCAN": -0.9, "HSEsol": -0.7}, "slopes_of_the_formation_energy": {"meV_per_%_of_biaxial_strain": {"(0 0 1)": {"HSE06": -176, "DD-r²SCAN": -180, "r²SCAN": -167, "HSEsol": -178}}, "meV_per_%_of_strain_under_uniaxial_stress": {"[1 0 0]": {"HSE06": -41, "DD-r²SCAN": -42, "r²SCAN": -39, "HSEsol": -40}}}}], "levels": [{"transition": "(0/-1)", "above_the_valence_band_eV": {"HSE06": 1.15, "DD-r²SCAN": 1.77, "HSEsol": 1.06}, "growth_of_its_distance_from_the_valence_band_meV_per_GPa": {"HSE06": -4, "DD-r²SCAN": -5, "HSEsol": -2}, "growth_of_its_distance_from_the_conduction_band_meV_per_GPa": {"HSE06": 27, "DD-r²SCAN": 28, "HSEsol": 25}}], "agreement_of_the_methods": "Each of the defect's volumes and slopes has 3 to 4 methods. Of the 9 that aren't close to zero, they differ on the sign of 1 (the volume of the charge -1 at the conduction band), and their range is a median 12% of the largest size. They agree on the order of the charges' volumes.", "series_in_HSE06": {"hydrostatic_pressure": {"volume_change_%": [-1.5, 0.0, 1.5], "pressure_GPa": [2.68, 0.0, -2.45], "band_gap_eV": [3.092, 3.032, 2.974], "charge_0": {"change_in_formation_energy_meV": [56, 0, -87], "mean_distance_from_an_empty_site_of_Ga_to_its_neighbours_Å": [2.143, 2.188, 2.234], "mean_distance_from_an_empty_site_of_O_to_its_neighbours_Å": [2.223, 2.252, 2.282]}, "charge_-1": {"change_in_formation_energy_meV": [44, 0, -76], "mean_distance_from_an_empty_site_of_Ga_to_its_neighbours_Å": [2.194, 2.235, 2.279], "mean_distance_from_an_empty_site_of_O_to_its_neighbours_Å": [2.225, 2.255, 2.286]}, "(0/-1)_above_the_valence_band_eV": [1.135, 1.147, 1.157]}, "biaxial_strain_on_(0 0 1)": {"strain_%": [-2.0, -1.0, 0.0, 1.0, 2.0], "stress_GPa": [-5.47, -2.64, 0.0, 2.47, 4.77], "volume_change_per_unit_strain": 0.71, "band_gap_eV": [3.303, 3.166, 3.032, 2.904, 2.783], "rise_of_the_valence_top_beyond_its_mean_slope_meV": [0, 0, 0, -1, -5], "charge_0": {"change_in_formation_energy_meV": [167, 94, 0, -111, -235], "mean_distance_from_an_empty_site_of_Ga_to_its_neighbours_Å": [2.158, 2.175, 2.188, 2.201, 2.214], "mean_distance_from_an_empty_site_of_O_to_its_neighbours_Å": [2.259, 2.254, 2.252, 2.251, 2.251]}, "charge_-1": {"change_in_formation_energy_meV": [297, 162, 0, -187, -394], "mean_distance_from_an_empty_site_of_Ga_to_its_neighbours_Å": [2.22, 2.228, 2.235, 2.244, 2.254], "mean_distance_from_an_empty_site_of_O_to_its_neighbours_Å": [2.262, 2.257, 2.255, 2.254, 2.255]}, "(0/-1)_above_the_valence_band_eV": [1.277, 1.215, 1.147, 1.071, 0.988]}, "uniaxial_stress_along_[1 0 0]": {"strain_%": [-1.0, 0.0, 1.0], "stress_GPa": [-1.73, 0.0, 1.7], "volume_change_per_unit_strain": 0.24, "band_gap_eV": [3.063, 3.032, 3.002], "charge_0": {"change_in_formation_energy_meV": [16, 0, -22], "mean_distance_from_an_empty_site_of_Ga_to_its_neighbours_Å": [2.186, 2.188, 2.19], "mean_distance_from_an_empty_site_of_O_to_its_neighbours_Å": [2.25, 2.252, 2.253]}, "charge_-1": {"change_in_formation_energy_meV": [37, 0, -45], "mean_distance_from_an_empty_site_of_Ga_to_its_neighbours_Å": [2.234, 2.235, 2.238], "mean_distance_from_an_empty_site_of_O_to_its_neighbours_Å": [2.253, 2.255, 2.256]}, "(0/-1)_above_the_valence_band_eV": [1.168, 1.147, 1.124]}}, "run_times": ["HSE06 relaxation and search for lower states of the perfect supercell, in the DFT code (168 atoms): 39 s on one H100.", "HSE06 relaxation and search for lower states, in the DFT code, 2 runs (166 atoms): 32 to 40 s each on one H200.", "HSE06 relaxations and searches for lower states under strain of the perfect supercell, in the DFT code, 3 runs (168 atoms): 62 to 110 s each on one H200.", "HSE06 relaxations and searches for lower states under strain, in the DFT code (166 atoms): 322 s on one H100.", "HSE06 relaxations and searches for lower states under strain, in the DFT code (166 atoms): 203 s on one H200.", "DD-r²SCAN relaxation and search for lower states of the perfect supercell, in the DFT code (168 atoms): 48 s on one H200.", "DD-r²SCAN relaxation and search for lower states, in the DFT code, 2 runs (166 atoms): 45 to 63 s each on one H200.", "r²SCAN relaxation and search for lower states of the perfect supercell, in the DFT code (168 atoms): 88 s on 16 vCPUs (AMD EPYC).", "r²SCAN relaxation and search for lower states, in the DFT code, 2 runs (166 atoms): 92 to 343 s each on 16 vCPUs (AMD EPYC).", "HSEsol relaxation and search for lower states of the perfect supercell, in the DFT code (168 atoms): 53 s on one H200.", "HSEsol relaxation and search for lower states, in the DFT code, 2 runs (166 atoms): 56 to 77 s each on one H200."]}